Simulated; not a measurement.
{"title": "Diffusion of Cd through ZrB₂, as an interstitial", "series": ["Cd in conducting borides, oxides and phosphides, between the sites", "Guests in ZrB₂, between the sites"], "method": "Plane-wave PAW DFT in our DFT code, in a neutral periodic cell of the ideal crystal, of fixed size, at 0 K, with no zero-point energy or spin–orbit coupling. The learned potentials PET-MAD-S 1.6 and PET-OMat-S 1.0 proposed starting structures, and give none of the values. r²SCAN relaxed them with quicker settings: a 2×2×2 k-mesh, a smearing of 0.2 eV, coarser grids, larger cores for a host's late metals, and plane waves that fade out around 390 eV. r²SCAN's energies are single points at those structures, on a 5×5×5 mesh (interpolated from a coarser one) with that cutoff at 390 eV and a search for lower electronic and magnetic states, and are extrapolated from a smearing of 0.1 eV to none. PBEsol, RPBE and optB86b-vdW gave single points on the coarse mesh, with spin only where r²SCAN has moments and with those structures stretched to each one's own lattice, and take r²SCAN's correction for the mesh.", "search": "As the barrier was high, each potential led a search of its own. In the one that is kept, the potential found 19 forms and tried 123 paths between them. Over both, r²SCAN made 118 relaxations, screened the saddles that could matter by single points, and made 117 climbing-image elastic bands, from bent starts. No saddle's vibrations were calculated. The search lets the guest push out a host atom that stays near, but adds no other defect to the ideal crystal. This is diffusion through the perfect lattice, while in a real film grain boundaries are often much faster.", "definitions": "The migration barrier is the highest saddle of the lowest path found on which the guest can travel without end, over the defect's lowest form. The highest saddle over the guest's own element is the solution energy plus the barrier. The guest comes from hexagonal close-packed Cd. A relaxation volume is by how much the defect would swell the crystal at a fixed shape (which the bulk modulus also assumes), and directions are on the conventional cell's three axes.", "known_errors": "Interstitials' barriers in compounds haven't been checked against measurements. In tests, a final mesh 1.6 times as dense moved 9 barriers by 0.01 eV on average (0.4% of their size, and 0.03 eV at most), and 21 vacancies' formation energies by 0.03 eV on average (1.4% of their size, and 0.13 eV at most). Cells of twice the size moved 14 barriers by 0.09 eV on average (3.0% of their size, and 0.39 eV at most), and 12 vacancies' formation energies by 0.07 eV on average (2.3% of their size, and 0.29 eV at most). VASP in our DFT code's place moved 7 barriers by 0.01 eV on average (0.3% of their size, and 0.02 eV at most), and 4 vacancies' formation energies by 0.01 eV on average (0.3% of their size, and 0.02 eV at most). The search can miss a lower path or form. Of 53 routes that a test searched again, twice as hard and with other potentials, 4 ended with a saddle or a resting form over 0.1 eV lower, and 2 with one that much higher, by up to 23% of the barrier. ", "doubts": ["Some of these results are doubtful; see the notes after them."], "host": {"name": "ZrB₂", "structure": "AlB₂ type", "space_group": "P6/mmm (191)", "r²SCAN lattice constants, Å": [3.168, 3.168, 3.551], "r²SCAN bulk modulus, GPa": 243, "supercell": "192 sites, at least 12.67 Å from their images", "formation energy, eV per atom": {"r²SCAN": -1.07, "PBEsol": -1.08, "RPBE": -1.0, "optB86b-vdW": -1.05}, "r²SCAN mean Bader charges, e": {"Zr": 1.65, "B": -0.83}, "r²SCAN chemical potentials, in eV from the pure elements'": {"Zr-rich": {"Zr": 0.0, "B": -1.6}, "B-rich": {"Zr": -3.2, "B": 0.0}}}, "values": {"migration barrier, eV": {"r²SCAN": 4.88, "PBEsol": 4.64, "RPBE": 4.73, "optB86b-vdW": 4.73}, "solution energy, eV": {"r²SCAN": 10.82, "PBEsol": 10.8, "RPBE": 10.74, "optB86b-vdW": 10.65}, "highest saddle over the guest's own element, eV": {"r²SCAN": 15.7, "PBEsol": 15.44, "RPBE": 15.47, "optB86b-vdW": 15.37}, "directions": "That barrier is for travel along [0 0 1] or any equivalent.", "migration barrier in all three dimensions (an upper bound), eV": {"r²SCAN": 4.91, "PBEsol": 4.71, "RPBE": 4.76, "optB86b-vdW": 4.77}, "with the guest never resting on a host atom's site": {"lowest such form over the lowest of all, eV": {"r²SCAN": 4.73, "PBEsol": 4.49, "RPBE": 4.61, "optB86b-vdW": 4.59}, "migration barrier from that form, eV": {"r²SCAN": 0.21, "PBEsol": 0.19, "RPBE": 0.21, "optB86b-vdW": 0.19}}, "agreement": "r²SCAN, PBEsol, RPBE and optB86b-vdW put the migration barrier from 4.64 to 4.88 eV, a spread of 5% of r²SCAN's value."}, "rates": {"about": "Each is log₁₀ of a rate in s⁻¹, as ν exp(−E/kT) with that functional's energy. ν is 8.5 THz, the frequency in a sine-shaped well of the limiting hop's r²SCAN height, length and mass. That leaves out the entropy and the number of equivalent hops, which can add two or more decades, and an error of 0.1 eV is 0.75 decades at 400 °C.", "one interstitial's passages over the highest saddle": {"100 °C": {"r²SCAN": -53.0, "PBEsol": -49.8, "RPBE": -50.9, "optB86b-vdW": -50.9}, "400 °C": {"r²SCAN": -23.6, "PBEsol": -21.8, "RPBE": -22.5, "optB86b-vdW": -22.5}, "800 °C": {"r²SCAN": -10.0, "PBEsol": -8.9, "RPBE": -9.3, "optB86b-vdW": -9.3}}}, "the lowest form, in r²SCAN": {"form": "The guest is on a site of B, 0.03 Å from its centre. Empty or shared site: B (1.8 Å from the guest). An atom of B (2.2 Å from the guest) lies off the sites, 1.44 Å from an atom of B. An atom of B (2.2 Å from the guest) lies off the sites, 1.44 Å from an atom of B.", "guest's nearest atoms' distances, Å": {"B": [2.1, 2.11, 2.16, 2.16], "Zr": [2.68, 2.68, 2.71, 2.71, 2.71, 2.71]}, "guest's moment, μB": 0.0, "relaxation volume, Å³": 30.3, "atoms around the guest (x y z from it, Å)": "B -1.82 -1.05 0.00; B 0.00 2.11 0.00; B 2.13 -0.40 0.00; B 1.41 -1.64 0.00; Zr -1.66 0.96 -1.86; Zr -1.66 0.96 1.86; Zr -0.07 -1.95 -1.88; Zr -0.07 -1.95 1.88; Zr 1.65 1.04 1.88; Zr 1.65 1.04 -1.88; B -3.22 -0.01 0.00; B -1.60 2.80 0.00; B -1.67 -2.80 0.00; B 1.59 2.84 0.00; B 1.46 -3.14 0.00; B 3.45 0.31 0.00"}, "the highest saddle, in r²SCAN": {"on a hop in which": "an atom of B moves 1.7 Å and the guest moves 1.39 Å", "guest's nearest atoms' distances, Å": {"B": [1.91, 2.2, 2.24, 2.24], "Zr": [2.37, 2.37, 2.42]}, "guest's Bader charge, e": -0.3, "guest's Bader volume, Å³": 13.8, "guest's moment, μB": 0.0, "relaxation volume, Å³": 29.2, "atoms around the guest (x y z from it, Å)": "B -0.19 0.10 -1.90; B 1.70 -0.98 -1.00; B -0.09 1.98 -1.05; B -1.76 -0.91 -1.05; Zr 1.80 1.12 1.07; Zr -0.07 -2.12 1.07; Zr -1.90 1.09 1.03; B -0.06 0.03 2.66; B 1.54 -0.89 2.69; B 3.14 0.03 -0.91; B 1.54 -2.74 -0.91; B -0.06 1.88 2.68; B -1.66 -0.89 2.68; B 1.52 2.79 -0.92; B -1.66 -2.72 -0.92; Zr 1.60 0.99 -2.76; Zr -0.06 -1.88 -2.76; B -1.67 2.80 -0.92; B -3.26 0.05 -0.92; Zr -1.81 1.04 -2.81"}, "path": {"about": "Energies here are r²SCAN's with the quicker settings, over form A, which is the lowest with the final ones. These hops can be repeated without end, and each round advances the guest by 3.55 Å along [0 0 1] on average.", "forms": {"A": {"energy, eV": 0.0, "form": "The guest is on a site of B, 0.03 Å from its centre. Empty or shared site: B (1.8 Å from the guest). An atom of B (2.2 Å from the guest) lies off the sites, 1.44 Å from an atom of B. An atom of B (2.2 Å from the guest) lies off the sites, 1.44 Å from an atom of B."}, "B": {"energy, eV": 0.67, "form": "The guest is on a site of B, 0.01 Å from its centre. Empty or shared site: B (1.8 Å from the guest). An atom of B (2.2 Å from the guest) lies off the sites, 1.52 Å from an atom of B. An atom of B (2.2 Å from the guest) lies off the sites, 1.52 Å from an atom of B."}, "C": {"energy, eV": 1.17, "form": "The guest is on a site of B, 0.06 Å from its centre. An atom of B (2.2 Å from the guest) lies off the sites, 1.73 Å from an atom of B."}, "D": {"energy, eV": 0.97, "form": "The guest is on a site of B, 0.07 Å from its centre. An atom of B (2.6 Å from the guest) lies off the sites, 1.5 Å from an atom of B."}, "E": {"energy, eV": 1.15, "form": "The guest is on a site of B, 0.1 Å from its centre. An atom of B (2.2 Å from the guest) lies off the sites, 1.68 Å from an atom of B."}, "F": {"energy, eV": 4.72, "form": "The guest lies off the sites, 1.32 Å from the nearest."}}, "hops": [{"from": "A", "to": "B", "in which": "an atom of B moves 1.05 Å and an atom of B moves 1.05 Å", "top, eV": 1.01}, {"from": "B", "to": "C", "in which": "an atom of B moves 1.37 Å", "top, eV": 1.39}, {"from": "C", "to": "D", "in which": "an atom of B moves 1.32 Å", "top, eV": 1.24}, {"from": "D", "to": "E", "in which": "an atom of B moves 0.8 Å", "top, eV": 1.24}, {"from": "E", "to": "F", "in which": "an atom of B moves 1.7 Å and the guest moves 1.39 Å", "top, eV": 4.85}, {"from": "F", "to": "F", "in which": "the guest moves 0.93 Å", "top, eV": 4.78}, {"from": "F", "to": "E", "in which": "an atom of B moves 1.7 Å and the guest moves 1.39 Å", "top, eV": 4.85}, {"from": "E", "to": "D", "in which": "an atom of B moves 0.8 Å", "top, eV": 1.24}, {"from": "D", "to": "C", "in which": "an atom of B moves 1.32 Å", "top, eV": 1.24}, {"from": "C", "to": "B", "in which": "an atom of B moves 1.37 Å", "top, eV": 1.39}, {"from": "B", "to": "A", "in which": "an atom of B moves 1.05 Å and an atom of B moves 1.05 Å", "top, eV": 1.01}]}, "notes_on_the_results": {"doubts": ["The search stopped with hops still untried that might give a lower path."]}, "run_times": ["r²SCAN relaxation of the perfect supercell, in our DFT code (192 atoms): 78 s on 16 vCPUs (AMD EPYC).", "r²SCAN single points at the full cutoff, on the fine mesh with a search for lower electronic states, and on the coarse mesh, in our DFT code (192 atoms): 706 s on 16 vCPUs (Intel Xeon).", "single points in PBEsol, RPBE, optB86b-vdW, in our DFT code (192 atoms): 275 s on 8 vCPUs (AMD EPYC).", "relaxations of a reference crystal or molecule in each functional, in our DFT code, 8 runs (2 to 36 atoms): 6 to 49 s each on 8 vCPUs (AMD EPYC, AMD EPYC 9755, Intel Xeon 6975P-C).", "a search for forms and paths with the learned potential PET-OMat-S 1.0, which only proposes structures (193 atoms): 6,187 s on 8 vCPUs (AMD EPYC).", "a stretch of the search for the lowest path, which is many r²SCAN relaxations and elastic bands, in our DFT code, 3 runs (193 atoms): 396 to 2,721 s each on one H100.", "a search for forms and paths with the learned potential PET-MAD-S 1.6, which only proposes structures (193 atoms): 11,113 s on 8 vCPUs (Intel Xeon).", "r²SCAN single points at the full cutoff, on the fine mesh with a search for lower electronic states, and on the coarse mesh, in our DFT code, 6 runs (193 atoms): 30 to 52 s each on one H100.", "single points in PBEsol, RPBE, optB86b-vdW, in our DFT code (193 atoms): 34 s on one H100."]}